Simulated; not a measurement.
{"series": "Adsorption of compounds of Ru on bare monoclinic ZrO₂(-111)", "what_changes": "the ligands", "about": "These values are gathered from the members' own records, and the series may have further members that aren't given here. A pair of members is compared in the methods that have both. The methods disagree on it if two put it in opposite orders, each by more than any stated margin, and it's otherwise too close to tell if one is within that margin. Signs are counted likewise. A percentage is null where the mean size is within the margin. Agreement between methods doesn't show that they're right.", "quantities": [{"quantity": "adsorption energy, in eV", "methods_and_checks": ["Plane-wave PAW DFT, with one adsorbate in a periodic slab's cell. A learned potential proposed the poses, r²SCAN+rVV10 relaxed the best, and the other functionals took its lowest structure, which they relaxed again on metals and left as it was elsewhere, so another form may be lower in them. Each value is for the lowest structure found in which the adsorbate stays whole, counted from the clean slab and the free adsorbate, and is negative for binding. A member that reacted in every start, or in effect in its lowest structure, is missing. Reactions weren't searched for and no barrier was calculated, so a member with no remark on a lower product may be only metastable too. Members can also differ in their cell, as each one's coverage shows, and unlike surfaces in their slab's thickness and in how fully they're ended."], "members": [{"member": "RuO4", "note": "0.8 per nm²; O bonded to the surface's Zr at 2.36 Å; its class is unchecked against measurements", "r²SCAN+rVV10": -1.33, "rev-vdW-DF2": -1.01, "RPBE-D3": -0.7, "HSE06-D3": -1.11, "ωB97M-V": -1.04}, {"member": "RuCp2", "note": "0.8 per nm²; C partly bonded to the surface's Zr at 3.06 Å; its class is unchecked against measurements", "r²SCAN+rVV10": -0.92, "rev-vdW-DF2": -0.72, "RPBE-D3": -0.76, "HSE06-D3": -1.04, "ωB97M-V": -1.0}, {"member": "Ru(EtCp)2", "note": "0.8 per nm²; C bonded to the surface's Zr at 2.80 Å; its class is unchecked against measurements", "r²SCAN+rVV10": -1.24, "rev-vdW-DF2": -0.97, "RPBE-D3": -1.05, "HSE06-D3": -1.46, "ωB97M-V": -1.34}], "agreement": {"margin": 0.05, "all methods": {"on_each_member's_sign": {"agree": 3, "disagree": 0}, "on_each_pair's_order": {"agree": 1, "disagree": 2}}, "rev-vdW-DF2 against r²SCAN+rVV10": {"on_each_member's_sign": {"agree": 3, "disagree": 0}, "on_each_pair's_order": {"agree": 2, "disagree": 0, "too_close_to_tell": 1}, "mean_difference": 0.263, "mean_absolute_difference_as_percent_of_the_mean_size": 22.6, "mean_absolute_difference_in_changes_between_members_as_percent_of_their_mean_size": 29.3}, "RPBE-D3 against r²SCAN+rVV10": {"on_each_member's_sign": {"agree": 3, "disagree": 0}, "on_each_pair's_order": {"agree": 1, "disagree": 2}, "mean_difference": 0.327, "mean_absolute_difference_as_percent_of_the_mean_size": 28.1, "mean_absolute_difference_in_changes_between_members_as_percent_of_their_mean_size": 114.6}, "HSE06-D3 against r²SCAN+rVV10": {"on_each_member's_sign": {"agree": 3, "disagree": 0}, "on_each_pair's_order": {"agree": 2, "disagree": 1}, "mean_difference": -0.04, "mean_absolute_difference_as_percent_of_the_mean_size": 16.0, "mean_absolute_difference_in_changes_between_members_as_percent_of_their_mean_size": 107.3}, "ωB97M-V against r²SCAN+rVV10": {"on_each_member's_sign": {"agree": 3, "disagree": 0}, "on_each_pair's_order": {"agree": 1, "disagree": 1, "too_close_to_tell": 1}, "mean_difference": 0.0367, "mean_absolute_difference_as_percent_of_the_mean_size": 13.5, "mean_absolute_difference_in_changes_between_members_as_percent_of_their_mean_size": 95.1}}}]}